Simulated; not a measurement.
{"interface": "coincidence interface of Rh(111) with TiN(001)", "series": ["Clean interfaces of Rh(111) with liners and caps", "Clean interfaces of conductors with TiN(001)"], "method": "Plane-wave PAW r²SCAN in our DFT code, at 0 K, with a smooth cutoff centred on 510 eV. The cell is a superlattice of 184 atoms and 100 Å², with no vacuum. The wire, Rh, has its own lattice, and its partner is strained to fit. The atoms and the period were relaxed with 3×3 k-points in the plane and 0.25 eV of Gaussian smearing. The works are from single points with 5×4 k-points and 0.2 eV, extrapolated to no smearing, each with a search for lower electronic states, magnetic ones included. The superlattice's k-points are staggered along z on purpose, for which our DFT code can warn of an asymmetric mesh. A parted cell has 13 Å of vacuum and a dipole correction, and was shaken and relaxed, with the atoms at the superlattice's second interface held. No reconstruction of a bare face was searched for. r²SCAN+rVV10, PBEsol and RPBE are single points on those structures, scaled to their own volumes of Rh.", "search": "The learned potentials PET-MAD-XS and PET-MAD proposed forms of a slab, in two independent searches. They made 74 relaxations and 96 short anneals, over translations of one crystal and over the number of Rh atoms at the interface. DFT's low forms then had 16 anneals of 20 ps on another learned potential. The orientation and the partner's termination were chosen, and not searched. The interface was kept sharp, so mixing and reaction weren't tried. r²SCAN relaxed 22 of the forms. The lowest (on the finer mesh, where several were close), or a more symmetric one within 0.03 eV of it, was closed into the superlattice, whose second interface is as cut. That was relaxed again when shaken, and with the potential's likeliest vacancies and extra Rh atoms. Nothing there was over 0.05 eV lower.", "known_errors": "On the same structures of nine interfaces with small repeats and no magnetic metal, two of them with compound wires, VASP's r²SCAN (with rVV10 for one), on other k-points, gave works of separation within 0.05 J/m², and within 1.4%, of our DFT code's. In 12 interfaces with elemental wires that were drawn at random, and in five on SiO2, further anneals of twice the length, from another seed, found no form over 0.05 eV lower. No conductor's thickness was tested. A real liner is often amorphous, off its formula, oxidised or mixed with the wire, and a small cell has no widely spaced misfit dislocations.", "lab_check": "This sort missed its lab check, of works of adhesion. Differences between pairs were off by 1.35 J/m², or 143% of their measured size. Ours was the weakest of the one to three interfaces that we calculated for a pair. Those are at 0 K, and their bare faces can be far more reactive than real ones, while most measurements were made hot.", "works": {"about": "The work of adhesion parts the two materials, and leaves a perfect face of Rh. It's also the work of separation. The last work parts the wire itself, and leaves its 16 nearest atoms in the cell on the partner, in the nearest minimum.", "work_of_adhesion_J_m2": {"r²SCAN": 2.17, "r²SCAN+rVV10": 2.82, "PBEsol": 2.19, "RPBE": 1.41}, "work_of_parting_within_the_wire_J_m2": {"r²SCAN": 3.82, "r²SCAN+rVV10": 4.6, "PBEsol": 4.31, "RPBE": 3.06}, "weaker_cut_by_the_works_of_separation_and_of_parting": {"between the materials": ["r²SCAN", "r²SCAN+rVV10", "PBEsol", "RPBE"]}}, "r²SCAN": {"surface_cells_of_wire_and_partner": [16, 11], "angle_between_their_shortest_lattice_vectors_deg": 4.3, "wire_strain_percent": 0, "partner_principal_strains_percent": [2.4, -0.8], "wire_thickness_A": 13.3, "partner_thickness_A": 8.7, "wire_atoms_in_a_full_layer": 16, "wire_atoms_added_at_the_interface": 0, "wires_outer_layers": [{"atoms": 16, "spacing_from_the_partners_first_layer_A": 2.33}], "pairs_across_the_interface": {"Rh-N": {"shortest_A": 2.12, "within_2.56_A": {"pairs_per_nm2": 5.0, "mean_A": 2.19}}, "Rh-Ti": {"shortest_A": 2.45, "within_3.62_A": {"pairs_per_nm2": 45.0, "mean_A": 2.95}}}, "layers": {"the wire's first layer": {"Rh": {"atoms": 16, "bader_charge_e": -0.18, "range_of_heights_A": 0.41}}, "the partner's first layer": {"N": {"atoms": 11, "bader_charge_e": -1.65, "range_of_heights_A": 0.17}, "Ti": {"atoms": 11, "bader_charge_e": 1.83, "range_of_heights_A": 0.2}}, "the wire's middle": {"Rh": {"atoms": 32, "bader_charge_e": 0.01}}, "the partner's middle": {"N": {"atoms": 22, "bader_charge_e": -1.81}, "Ti": {"atoms": 22, "bader_charge_e": 1.86}}}, "work_functions_of_the_bare_faces_eV": {"wire": 5.14, "partner, as strained": 2.82}, "sum_of_the_sizes_of_the_atoms_moments_muB": {"joined": 0.0, "parted between the materials": 7.6, "parted within the wire": 9.6}, "with_more_or_fewer_of_the_wires_atoms": {"about": "These are on the relaxations' mesh, with atoms taken from or given to bulk Rh. The search's slabs have only about 8 Å of the wire, with a free face, and could slide and rebuild. The defects began in the wire's first two layers, and were relaxed with the period and the second interface held, so the two can differ.", "lowest_formation_energy_found_in_the_superlattice_eV": {"vacancy": 1.12, "extra atom": 3.88}, "lowest_slab_found_by_atoms_added_eV": {"-6": 0.89, "-5": 0.0, "-4": 0.46, "-3": 1.15, "-2": 1.39, "-1": 1.01, "0": 0.0, "+1": 3.61}}}, "structure": {"about": "The superlattice's repeat, relaxed in r²SCAN, in Å. The interface is at z = 11.00, with the wire below it, and x is the wire's [-101].", "cell": [[2.687, -9.309, 0.0], [10.749, 0.0, 0.0], [0.408, 1.382, 21.998]], "atoms": ["Rh 6.747 -4.778 0.898", "Rh 5.389 -2.454 0.939", "Rh 4.034 -0.125 0.955", "Rh 9.420 -4.728 0.957", "Rh 5.388 -7.094 0.958", "Rh 8.092 -7.083 0.958", "Rh 8.095 -2.409 0.973", "Rh 6.747 -0.093 0.986", "Rh 10.751 -7.079 1.023", "Rh 4.070 -4.757 1.044", "Rh 9.420 -0.110 1.054", "Rh 10.779 -2.439 1.101", "Rh 2.737 -2.416 1.119", "Rh 1.397 -0.092 1.143", "Rh 12.134 -4.765 1.151", "Rh 2.738 -7.085 1.155", "Rh 8.073 -5.538 3.133", "Rh 6.735 -3.219 3.146", "Rh 9.406 -7.866 3.169", "Rh 6.744 -7.863 3.177", "Rh 5.392 -0.887 3.179", "Rh 8.062 -0.885 3.185", "Rh 5.418 -5.534 3.189", "Rh 9.402 -3.210 3.192", "Rh 10.746 -5.537 3.215", "Rh 12.104 -7.867 3.232", "Rh 4.082 -3.206 3.241", "Rh 10.778 -0.885 3.246", "Rh 1.386 -3.206 3.267", "Rh 2.741 -0.876 3.272", "Rh 2.743 -5.530 3.276", "Rh 4.091 -7.856 3.277", "Rh 8.053 -3.988 5.359", "Rh 9.397 -6.317 5.361", "Rh 10.753 -8.650 5.362", "Rh 9.423 -1.667 5.363", "Rh 10.772 -3.990 5.367", "Rh 6.709 -1.659 5.377", "Rh 12.120 -6.312 5.380", "Rh 8.057 -8.644 5.401", "Rh 2.722 -8.636 5.403", "Rh 6.724 -6.319 5.419", "Rh 1.387 -1.645 5.441", "Rh 5.393 -3.986 5.444", "Rh 2.731 -3.970 5.460", "Rh 4.074 -6.304 5.463", "Rh 5.414 -8.637 5.483", "Rh 4.060 -1.655 5.492", "Rh 9.413 -4.753 7.492", "Rh 10.762 -7.092 7.499", "Rh 8.062 -2.422 7.501", "Rh 9.422 -0.120 7.513", "Rh 10.766 -2.447 7.526", "Rh 12.107 -4.766 7.538", "Rh 6.711 -0.101 7.544", "Rh 2.701 -7.085 7.561", "Rh 8.062 -7.097 7.574", "Rh 6.726 -4.774 7.602", "Rh 1.360 -0.102 7.621", "Rh 5.388 -2.441 7.683", "Rh 2.712 -2.414 7.706", "Rh 4.071 -4.746 7.714", "Rh 5.421 -7.081 7.730", "Rh 4.062 -0.117 7.777", "Rh 8.079 -0.893 9.682", "Rh 9.398 -3.224 9.686", "Rh 9.455 -7.856 9.700", "Rh 10.759 -5.550 9.705", "Rh 8.128 -5.538 9.731", "Rh 12.105 -7.878 9.733", "Rh 2.620 -5.567 9.754", "Rh 10.711 -0.906 9.759", "Rh 12.022 -3.247 9.762", "Rh 6.785 -3.240 9.778", "Rh 3.971 -7.876 9.790", "Rh 5.479 -0.932 10.011", "Rh 2.604 -0.850 10.036", "Rh 6.780 -7.892 10.074", "Rh 5.368 -5.551 10.088", "Rh 3.980 -3.198 10.092", "Ti 10.000 -4.223 11.962", "Ti 11.702 -6.676 12.003", "Ti 8.325 -1.729 12.004", "Ti 9.306 -8.470 12.072", "Ti 10.691 0.136 12.072", "Ti 1.634 -2.464 12.088", "Ti 3.361 -5.042 12.098", "Ti 7.565 -5.888 12.098", "Ti 5.064 -7.554 12.113", "Ti 5.835 -3.338 12.117", "Ti 4.104 -0.778 12.162", "N 6.187 -1.225 12.168", "N 2.054 -0.391 12.177", "N 7.165 -7.978 12.187", "N 3.759 -2.937 12.200", "N 5.465 -5.453 12.205", "N 8.651 0.470 12.284", "N 7.927 -3.784 12.294", "N 10.355 -2.080 12.303", "N 9.631 -6.307 12.306", "N 3.012 -7.123 12.318", "N 12.055 -4.603 12.333", "N 6.567 0.888 14.244", "N 4.117 -0.799 14.260", "N 5.830 -3.339 14.263", "N 7.543 -5.880 14.268", "N 8.277 -1.651 14.269", "N 5.095 -7.570 14.274", "N 1.675 -2.489 14.276", "Ti 9.640 -6.307 14.282", "Ti 6.202 -1.226 14.283", "Ti 8.657 0.459 14.285", "N 10.720 0.047 14.285", "Ti 7.168 -7.981 14.288", "N 3.383 -5.027 14.289", "Ti 7.920 -3.766 14.290", "Ti 10.346 -2.065 14.290", "Ti 3.748 -2.929 14.297", "Ti 12.053 -4.589 14.304", "Ti 5.458 -5.452 14.307", "N 11.697 -6.725 14.310", "Ti 2.032 -0.385 14.311", "N 9.989 -4.192 14.313", "Ti 3.010 -7.137 14.329", "Ti 6.570 0.878 16.361", "Ti 4.116 -0.782 16.379", "Ti 7.539 -5.861 16.388", "Ti 5.824 -3.307 16.392", "Ti 8.279 -1.672 16.406", "Ti 5.091 -7.573 16.413", "N 7.170 -7.983 16.413", "N 6.198 -1.219 16.414", "N 5.462 -5.448 16.431", "N 3.754 -2.908 16.433", "Ti 10.716 0.045 16.434", "N 7.911 -3.764 16.435", "N 9.620 -6.305 16.435", "Ti 1.678 -2.491 16.436", "N 8.643 0.458 16.439", "Ti 3.387 -5.033 16.441", "Ti 11.697 -6.728 16.446", "Ti 9.994 -4.202 16.448", "N 2.041 -0.370 16.450", "N 10.352 -2.078 16.458", "N 12.063 -4.618 16.479", "N 3.021 -7.149 16.481", "N 6.556 0.887 18.382", "N 1.676 -2.495 18.474", "N 7.533 -5.840 18.491", "N 5.831 -3.287 18.494", "N 8.279 -1.697 18.507", "N 4.130 -0.770 18.509", "N 9.980 -4.242 18.523", "Ti 7.894 -3.770 18.524", "N 3.408 -5.012 18.529", "Ti 9.606 -6.377 18.534", "N 5.120 -7.552 18.542", "Ti 7.215 -7.966 18.542", "Ti 6.181 -1.159 18.543", "N 11.676 -6.762 18.546", "Ti 8.585 0.435 18.547", "Ti 5.501 -5.478 18.547", "N 10.685 0.025 18.558", "Ti 10.327 -2.039 18.577", "Ti 3.789 -2.940 18.592", "Ti 2.998 -7.136 18.620", "Ti 2.089 -0.392 18.623", "Ti 12.033 -4.555 18.635", "Rh 5.826 -2.696 20.608", "Rh 9.869 -4.831 20.612", "Rh 4.491 -0.318 20.632", "Rh 8.535 -2.480 20.635", "Rh 11.226 -7.198 20.636", "Rh 7.184 -5.026 20.658", "Rh 5.761 -7.288 20.659", "Rh 9.948 -0.224 20.696", "Rh 4.384 -4.929 20.770", "Rh 7.210 -0.225 20.819", "Rh 8.546 -7.257 20.825", "Rh 11.262 -2.585 20.885", "Rh 3.114 -2.591 20.964", "Rh 1.806 -0.272 21.001", "Rh 12.559 -4.915 21.004", "Rh 3.154 -7.245 21.022"]}, "run_times": ["search for the interface's forms with the learned potentials PET-MAD-XS and PET-MAD, 2 runs (152 atoms): 777 to 912 s each on 16 vCPUs (AMD EPYC, Intel Xeon).", "r²SCAN relaxation of a bulk crystal, in our DFT code, 2 runs (4 to 8 atoms): 9 to 11 s each on 8 vCPUs (AMD EPYC).", "r²SCAN relaxation, in our DFT code, 14 runs (146 to 153 atoms): 286 to 894 s each on 16 vCPUs (AMD EPYC).", "anneals by molecular dynamics, and relaxations with a learned potential, and not DFT, 4 runs (146 to 152 atoms): 305 to 511 s each on one shared H100.", "r²SCAN relaxation, in our DFT code, 17 runs (146 to 185 atoms): 12 to 41 s each on one H200.", "r²SCAN single point, in our DFT code, 7 runs (147 to 184 atoms): 14 to 386 s each on one H200.", "search for the second interface's translation with the learned potential PET-MAD (184 atoms): 226 s on 8 vCPUs (AMD EPYC).", "search for vacancies and extra atoms with the learned potential PET-MAD (184 atoms): 265 s on 16 vCPUs (AMD EPYC).", "r²SCAN relaxation, in our DFT code (183 atoms): 19 s on one H100.", "r²SCAN+rVV10 relaxation of a bulk crystal, in our DFT code (4 atoms): 14 s on 8 vCPUs (AMD EPYC).", "r²SCAN+rVV10 single point, in our DFT code, 3 runs (184 atoms): 67 to 379 s each on one H200.", "PBEsol relaxation of a bulk crystal, in our DFT code (4 atoms): 13 s on 8 vCPUs (AMD EPYC).", "PBEsol single point, in our DFT code (184 atoms): 37 s on one H100.", "RPBE relaxation of a bulk crystal, in our DFT code (4 atoms): 10 s on 8 vCPUs (AMD EPYC).", "RPBE single point, in our DFT code, 3 runs (184 atoms): 40 to 75 s each on one H200.", "PBEsol single point, in our DFT code, 2 runs (184 atoms): 53 to 64 s each on one H200."]}